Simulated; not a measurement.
{"formula": "La2GaSbO7", "space_group": "Imma", "property": "dielectric response", "method": {"name": "r²SCAN perturbation theory, at 0 K", "program": "dft", "known_error": "In our tests against measurements, in r²SCAN, electronic permittivities of main-group and closed-shell compounds were typically 4% too high (65 crystals), and static ones under 20 were 4% off (85, mostly measured at room temperature)."}, "notes": ["The indices and the reflectance, at normal incidence, hold well below the gap and above the vibrations, and the polarisability is by Clausius and Mossotti's relation. A single permittivity is a mean over directions, and the single index and the reflectance follow from the mean electronic permittivity. The principal indices are listed lowest first, and the birefringence is their spread.", "Tensors have x along a and y in the plane of a and b, and a Born tensor is that of the atom at its site's listed position, with a row for each direction of the field. An element's sites are numbered in the structure's order.", "The listed frequencies are harmonic, at Γ and transverse, with each degenerate set given once. Stability away from Γ wasn't calculated.", "The values leave out spin–orbit coupling.", "The remaining notes are on the crystal's structure and ground state.", "The gap in r²SCAN is typically 20 to 30% too narrow, by our tests."], "values": {"static_permittivity": 19.2, "electronic_permittivity": 4.27, "ionic_permittivity": 14.9, "refractive_index": 2.07, "principal_refractive_indices": [2.053, 2.061, 2.084], "birefringence": 0.031, "reflectance_below_the_gap": 0.121, "electronic_polarisability_Å3_per_formula_unit": 18.2, "static_permittivity_tensor": [[15.7, 0, 0], [0, 24.0, 0], [0, 0, 17.9]], "electronic_permittivity_tensor": [[4.34, 0, 0], [0, 4.22, 0], [0, 0, 4.25]], "born_charges_e": [{"site": "La1", "mean": 4.09, "tensor": [[3.98, 0, 0], [0, 4.34, 0.27], [0, 0.32, 3.94]]}, {"site": "La2", "mean": 4.14, "tensor": [[4.39, 0, 0.37], [0, 3.77, 0], [0.36, 0, 4.27]]}, {"site": "Ga", "mean": 3.56, "tensor": [[3.35, 0, -0.04], [0, 3.69, 0], [-0.34, 0, 3.64]]}, {"site": "Sb", "mean": 4.81, "tensor": [[4.96, 0, 0], [0, 4.8, -0.68], [0, -0.26, 4.67]]}, {"site": "O1", "mean": -2.83, "tensor": [[-2.96, 0, 0], [0, -2.7, 0], [0, 0, -2.82]]}, {"site": "O2", "mean": -2.36, "tensor": [[-1.87, 0, 0], [0, -3.08, 0], [0, 0, -2.13]]}, {"site": "O3", "mean": -2.33, "tensor": [[-2.51, 0, 0], [0, -2.2, 0], [0, 0, -2.28]]}, {"site": "O4", "mean": -2.27, "tensor": [[-2.34, -0.01, -0.29], [-0.08, -2.16, -0.15], [-0.28, -0.16, -2.32]]}], "infrared_active_frequencies_cm-1": [28, 80, 93, 101, 113, 115, 143, 143, 143, 157, 166, 200, 202, 214, 226, 242, 264, 283, 294, 304, 309, 332, 357, 368, 377, 386, 390, 401, 415, 472, 478, 568, 590, 602, 656], "permittivity_that_each_adds": [1.12, 0.01, 0.57, 1.55, 0.09, 0.14, 0.27, 0.06, 0.63, 0.0, 0.0, 1.33, 1.76, 0.19, 0.06, 0.06, 0.82, 0.07, 0.11, 1.94, 1.23, 0.05, 0.01, 1.5, 0.01, 0.24, 0.51, 0.04, 0.11, 0.09, 0.01, 0.15, 0.07, 0.1, 0.04], "other_optical_frequencies_cm-1": [62, 102, 165, 221, 224, 248, 262, 268, 280, 302, 304, 316, 320, 371, 376, 413, 422, 422, 489, 497, 515, 541, 545, 550, 630, 646, 677, 709], "highest_polar_longitudinal_frequency_cm-1": 687}, "structure": {"cell": {"a": 7.402, "b": 7.509, "c": 10.539}, "sites": [["La", "4a", 0, 0, 0], ["La", "4c", 0.25, 0.25, 0.25], ["Ga", "4d", 0.25, 0.25, 0.75], ["Sb", "4b", 0, 0, 0.5], ["O", "4e", 0, 0.25, 0.1258], ["O", "4e", 0, 0.25, 0.4267], ["O", "4e", 0, 0.25, 0.8265], ["O", "16j", 0.1969, 0.045, 0.6244]], "relaxed_in": "r²SCAN", "starting_structure": "a guess, made by putting other elements into another crystal's structure, and relaxing or resizing it with learned potentials"}, "ground_state": {"method": "r²SCAN", "program": "dft", "energy_above_hull_meV_per_atom": 22, "magnetic_order": "none"}, "notes_on_the_results": {"notes": ["Of the 14.9 that the ions add to the mean permittivity, 1.94 comes from the vibration at 304 cm⁻¹ (kinetic energy 67% O and 21% Sb), 1.76 from that at 202 cm⁻¹ (38% O, 26% Ga, 24% La and 12% Sb) and 1.55 from that at 101 cm⁻¹ (42% La, 41% Sb and 13% O). The lowest vibration that adds 0.1 or more is at 28 cm⁻¹ (97% La), and adds 1.12. The polar vibrations' mean frequency, weighted by what each adds and taken over inverse squares, is 89 cm⁻¹.", "The lowest optical vibration's kinetic energy is 97% La, and the highest one's 100% O.", "The structure's symmetry forbids piezoelectricity."]}, "run_times": {"this_property": ["r²SCAN DFPT Γ-point phonons, permittivity and Born charges with their ground state (22 atoms, 72 k-points, further k-points of its own for the field's response): 3.3 min on 16 vCPUs (Intel Xeon)."]}}